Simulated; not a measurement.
{"material": "Pm-3m RbAu(110) on Pm-3m RbHgF₃(110)", "family": "junctions of semiconductors and insulators", "design": {"substrate": "RbHgF3", "film": "RbAu", "fit": 1}, "method": "One abrupt interface between two stoichiometric slabs in vacuum, at 0 K, with the film strained to the substrate. Indices are on the axes of each space group's standard setting. Each crystal was relaxed beforehand in r²SCAN+rVV10 in VASP. The learned potential PET-MAD ranked its faces and endings, and with D3 chose the arrangement, and but for magnetic metals and some other magnets set the film's thinning and inner displacements and each slab's far face, which DFT holds as they are. r²SCAN+rVV10 in our DFT code (PAW, 480 eV, dipole correction) relaxed up to 6 Å on each side of the interface, and the same atoms of each slab alone, for up to three pairs of endings. The values are those of the pair with the highest work of separation less the cost of its two cuts, which is the potential's less what the bare slabs gain in DFT. Band edges are those of the unstrained bulk crystals in HSE06, plus any spin–orbit shift from r²SCAN in VASP, lined up by the atoms' potentials in each slab's middle, and followed to the interface along any field there.", "check_against_measurements": {"summary": "The valence offsets were compared with published measurements on 103 pairs, whatever face was measured, and the conduction offsets on 40, many of them derived from measured gaps. They were 0.91 and 0.93 eV off (root mean square). Half of the valence offsets were within 0.38 eV, but 19 missed by over 1 eV, and the worst by 3.9 eV. Sorted afterwards, those with a face that is said to be made neutral by a partly filled plane, or with a warning of a field, did no better than predicting no change, and those with a gap of over 6 eV were about 1.2 eV off. The work and the dipole are unchecked. About a fifth of the library was added after this comparison: most of its magnets, ordered alloys and semimetals, every crystal of over 24 atoms, and those with Pr, Nd or a noble gas.", "properties": {"valence offset": {"bar": "missed, with a mean error in a change of 0.92 eV, against a bar of 0.35 and 1.76 for predicting no change", "least_change_taken_as_resolved": "0.95 eV"}, "conduction offset": {"bar": "missed, with a mean error in a change of 0.70 eV, against a bar of 0.35 and 1.42 for predicting no change", "least_change_taken_as_resolved": "0.95 eV"}}}, "warnings": ["Nothing tests how far the two crystals would react in time, or whether this interface could be grown. Other faces, endings or oxygen contents can give very different values."], "caution": "Some of these results are doubtful; see the notes after them.", "substrate": {"formula": "RbHgF3", "space_group": "Pm-3m", "lattice_lengths_A": [4.53, 4.53, 4.53], "face": "(110)", "cells_in_the_ending": 1, "outer_planes_before_relaxing": "F, RbHgF at 1.6 Å (the cut goes through a plane of F₂, and leaves it partly filled, with F)", "on_the_relaxed_bare_face": "each element's outermost atom lies at a depth of 0.0 Å for F, 1.2 Å for Hg and 1.2 Å for Rb", "hse06_gap_eV": 2.22, "r2scan_rvv10_gap_without_spin_orbit_coupling_eV": 1.08, "spin_orbit_coupling_included": true, "bare_ionisation_energy_eV": 7.3, "bare_electron_affinity_eV": 5.08}, "film": {"formula": "RbAu", "space_group": "Pm-3m", "lattice_lengths_A": [4.047, 4.047, 4.047], "face": "(110)", "cells_in_the_ending": 1, "outer_planes_before_relaxing": "RbAu, RbAu at 2.9 Å", "on_the_relaxed_bare_face": "each element's outermost atom lies at a depth of 0.0 Å for Rb and 0.2 Å for Au", "note": "The lattice lengths are the unstrained crystal's, and the bare levels the strained film's.", "hse06_gap_eV": 0.18, "r2scan_rvv10_gap_without_spin_orbit_coupling_eV": 0.38, "spin_orbit_coupling_included": true, "bare_ionisation_energy_eV": 2.88, "bare_electron_affinity_eV": 2.7}, "fit": "4 cells of RbAu(110) on 3 of RbHgF₃(110), with [001] along [1-11], in 87.0 Å² and 169 atoms; the film is strained by −3.1% and −3.1% in the plane and +1.8% along its normal", "values": {"valence_offset_eV": 2.35, "conduction_offset_eV": 0.31, "work_of_separation_J_per_m2": 1.7, "shortest_distance_across_A": 2.59, "interface_dipole_eV": -2.07, "alignment": "a broken gap (type III), with the lower conduction edge in RbHgF₃ and the higher valence edge in RbAu"}, "standard_errors": {"valence_offset_eV": 0.2, "conduction_offset_eV": 0.2, "interface_dipole_eV": 0.2}, "definitions": {"valence_offset_eV": "The film's valence edge less the substrate's.", "conduction_offset_eV": "The film's conduction edge less the substrate's.", "work_of_separation_J_per_m2": "The energy to part the interface into two relaxed slabs, with the film still strained.", "shortest_distance_across_A": "The shortest distance between an atom of the substrate and one of the film.", "interface_dipole_eV": "How far joining raises the film's levels against the substrate's, from where a common vacuum level puts them.", "standard_errors": "Rough allowances for tied endings, a field in a slab, charge in r²SCAN's bands or a semimetal's gap on the k-mesh. They aren't statistical, and leave out the method's own error."}, "search": ["the learned potential PET-MAD, with D3's dispersion, relaxed 32 placings, and has a work of separation of 1.77 J/m² for this one", "RbHgF₃ ends, before relaxing and in one cell of its face, in F, RbHgF at 1.6 Å (the cut goes through a plane of F₂, and leaves it partly filled, with F)", "RbAu ends, before relaxing and in one cell of its face, in RbAu, RbAu at 2.9 Å"], "other_endings": [], "bonding": "shortest distance across 2.59 Å (Rb–F, the film's atom first); contacts within 1.17 times their covalent radii and 0.7 Å of both atoms' shortest: Rb–F 16.1 per nm² at 2.59–2.81 Å, Au–Hg 3.4 per nm² at 2.64–2.87 Å, Rb–Hg 1.1 per nm² at 3.24 Å", "structure": {"cell_A": [[4.53, 6.406, 0.0], [-9.059, 6.406, 0.0], [0.0, 0.0, 57.6]], "symbols": "F Rb Hg F F F Rb Hg F F F Rb Hg F F F Rb Hg F F F Rb Hg F F F Rb Hg F F F Rb Hg F F F Rb Hg F F F Rb Hg F F F Rb Hg F F F Rb Hg F F F Rb Hg F F F Rb Hg F F F Rb Hg F F F Rb Hg F F F Rb Hg F F F Rb Hg F F F Rb Hg F F F Rb Hg F F F Rb Hg F F F Rb Hg F F Rb Au Rb Au Rb Au Rb Au Rb Au Rb Au Rb Au Rb Au Rb Au Rb Au Rb Au Rb Au Rb Au Rb Au Rb Au Rb Au Rb Au Rb Au Rb Au Rb Au Rb Au Rb Au Rb Au Rb Au Rb Au Rb Au Rb Au Rb Au Rb Au Rb Au Rb Au Rb Au", "substrate_atoms": 105, "positions_from_the_learned_potential_A": [[-2.27, 11.1, 6.55], [-4.53, 5.85, 7.81], [-2.26, 9.37, 7.68], [-4.53, 9.27, 8.19], [-2.26, 7.43, 8.58], [-2.28, 10.94, 9.55], [-4.54, 9.68, 10.98], [-2.26, 6.44, 10.73], [-4.53, 6.58, 10.86], [-2.26, 11.21, 12.38], [-2.26, 8.01, 12.38], [-4.53, 6.41, 13.98], [-2.26, 9.61, 13.98], [-4.53, 9.61, 13.98], [-2.26, 8.01, 15.58], [-2.26, 11.21, 15.58], [-4.53, 9.61, 17.18], [-2.26, 6.41, 17.18], [-4.53, 6.41, 17.18], [-2.26, 11.21, 18.78], [-2.26, 8.01, 18.78], [-4.53, 6.41, 20.38], [-2.26, 9.61, 20.38], [-4.53, 9.61, 20.38], [-2.26, 8.01, 21.98], [-2.26, 11.21, 21.98], [-4.38, 9.53, 23.3], [-2.2, 6.42, 23.61], [-4.55, 6.49, 23.6], [-2.29, 11.13, 25.23], [-2.42, 8.06, 25.27], [-4.6, 6.74, 26.38], [-1.97, 9.69, 27.02], [-5.58, 9.55, 27.06], [-5.04, 6.6, 29.87], [2.26, 4.7, 6.55], [-4.53, 12.25, 7.81], [-6.79, 9.37, 7.68], [0.0, 2.86, 8.19], [-6.79, 7.43, 8.58], [2.25, 4.53, 9.55], [-0.01, 3.27, 10.98], [-6.79, 6.44, 10.73], [0.0, 0.18, 10.86], [2.26, 4.8, 12.38], [-6.79, 8.01, 12.38], [0.0, 0.0, 13.98], [2.26, 3.2, 13.98], [0.0, 3.2, 13.98], [-6.79, 8.01, 15.58], [2.26, 4.8, 15.58], [0.0, 3.2, 17.18], [-6.79, 6.41, 17.18], [0.0, 0.0, 17.18], [2.26, 4.8, 18.78], [-6.79, 8.01, 18.78], [0.0, 0.0, 20.38], [2.26, 3.2, 20.38], [0.0, 3.2, 20.38], [-6.79, 8.01, 21.98], [2.26, 4.8, 21.98], [-0.04, 3.05, 23.32], [-6.86, 6.4, 23.61], [-4.59, 12.43, 23.48], [1.79, 4.78, 25.27], [-7.27, 7.65, 25.48], [-4.85, 12.2, 26.23], [1.21, 3.1, 26.89], [-1.43, 4.8, 24.95], [3.42, 5.43, 30.4], [-2.27, 4.7, 6.55], [0.0, 5.85, 7.81], [-2.26, 2.96, 7.68], [0.0, 9.27, 8.19], [2.27, 7.43, 8.58], [-2.28, 4.53, 9.55], [-4.54, 3.27, 10.98], [2.27, 6.44, 10.73], [0.0, 6.58, 10.86], [-2.26, 4.8, 12.38], [-2.26, 1.6, 12.38], [0.0, 6.41, 13.98], [-2.26, 3.2, 13.98], [0.0, 9.61, 13.98], [-2.26, 1.6, 15.58], [-2.26, 4.8, 15.58], [0.0, 9.61, 17.18], [2.26, 6.41, 17.18], [0.0, 6.41, 17.18], [-2.26, 4.8, 18.78], [-2.26, 1.6, 18.78], [0.0, 6.41, 20.38], [-2.26, 3.2, 20.38], [0.0, 9.61, 20.38], [-2.26, 1.6, 21.98], [-2.26, 4.8, 21.98], [-4.45, 3.4, 23.47], [2.18, 6.37, 23.57], [0.02, 7.03, 23.49], [-3.7, 3.9, 26.47], [-1.86, 1.5, 25.2], [0.07, 6.91, 26.29], [-1.53, 3.29, 26.81], [1.74, 8.2, 28.24], [-1.39, 5.57, 28.29], [-4.37, 12.37, 51.05], [-0.98, 2.77, 50.84], [2.43, 7.57, 48.05], [-7.76, 7.57, 48.15], [-4.36, 12.38, 45.22], [-0.97, 2.77, 45.22], [2.43, 7.57, 42.3], [-7.76, 7.57, 42.3], [-4.36, 12.38, 39.39], [-0.97, 2.77, 39.39], [2.43, 7.57, 36.48], [-7.76, 7.57, 36.48], [3.43, 6.6, 32.7], [-1.98, 3.91, 34.09], [0.83, 6.23, 29.72], [-0.91, 3.46, 31.71], [0.16, 9.17, 51.05], [-5.5, 5.97, 50.84], [-2.1, 10.77, 48.05], [-3.23, 4.37, 48.15], [0.17, 9.17, 45.22], [-5.5, 5.97, 45.22], [-2.1, 10.77, 42.3], [-3.23, 4.37, 42.3], [0.17, 9.17, 39.39], [-5.5, 5.97, 39.39], [-2.1, 10.77, 36.48], [-3.23, 4.37, 36.48], [-0.32, 8.99, 33.47], [-6.74, 5.78, 33.51], [-7.65, 6.15, 29.78], [-2.12, 9.37, 29.62], [-6.63, 9.17, 51.05], [1.29, 5.97, 50.84], [0.16, 4.36, 48.05], [-5.5, 10.77, 48.15], [-6.63, 9.17, 45.22], [1.3, 5.97, 45.22], [0.17, 4.37, 42.3], [-5.5, 10.77, 42.3], [-6.63, 9.17, 39.39], [1.3, 5.97, 39.39], [0.17, 4.37, 36.48], [-5.5, 10.77, 36.48], [1.89, 2.72, 33.33], [0.1, 5.67, 33.32], [-3.56, 4.29, 29.15], [-0.07, 2.97, 29.3], [-2.1, 5.97, 51.05], [-3.24, 9.17, 50.84], [-4.36, 7.57, 48.05], [-0.97, 7.57, 48.15], [-2.1, 5.97, 45.22], [-3.23, 9.17, 45.22], [-4.36, 7.57, 42.3], [-0.97, 7.57, 42.3], [-2.1, 5.97, 39.39], [-3.23, 9.17, 39.39], [-4.36, 7.57, 36.48], [-0.97, 7.57, 36.48], [-3.5, 6.52, 32.01], [-4.24, 10.24, 34.21], [-5.45, 9.28, 29.64], [-2.95, 9.86, 32.0]], "relaxed_positions_A": [[-2.27, 11.1, 6.55], [-4.53, 5.85, 7.81], [-2.26, 9.37, 7.68], [-4.53, 9.27, 8.19], [-2.26, 7.43, 8.58], [-2.28, 10.94, 9.55], [-4.54, 9.68, 10.98], [-2.26, 6.44, 10.73], [-4.53, 6.58, 10.86], [-2.26, 11.21, 12.38], [-2.26, 8.01, 12.38], [-4.53, 6.41, 13.98], [-2.26, 9.61, 13.98], [-4.53, 9.61, 13.98], [-2.26, 8.01, 15.58], [-2.26, 11.21, 15.58], [-4.53, 9.61, 17.18], [-2.26, 6.41, 17.18], [-4.53, 6.41, 17.18], [-2.26, 11.21, 18.78], [-2.26, 8.01, 18.78], [-4.53, 6.41, 20.38], [-2.26, 9.61, 20.38], [-4.53, 9.61, 20.38], [-2.26, 8.01, 21.98], [-2.26, 11.21, 21.98], [-4.35, 9.55, 23.39], [-2.2, 6.41, 23.62], [-4.54, 6.48, 23.61], [-2.39, 11.06, 25.14], [-2.4, 8.03, 25.21], [-4.5, 6.74, 26.54], [-1.98, 9.71, 27.0], [-5.62, 9.6, 27.07], [-4.99, 6.58, 29.53], [2.26, 4.7, 6.55], [-4.53, 12.25, 7.81], [-6.79, 9.37, 7.68], [0.0, 2.86, 8.19], [-6.79, 7.43, 8.58], [2.25, 4.53, 9.55], [-0.01, 3.27, 10.98], [-6.79, 6.44, 10.73], [0.0, 0.18, 10.86], [2.26, 4.8, 12.38], [-6.79, 8.01, 12.38], [0.0, 0.0, 13.98], [2.26, 3.2, 13.98], [0.0, 3.2, 13.98], [-6.79, 8.01, 15.58], [2.26, 4.8, 15.58], [0.0, 3.2, 17.18], [-6.79, 6.41, 17.18], [0.0, 0.0, 17.18], [2.26, 4.8, 18.78], [-6.79, 8.01, 18.78], [0.0, 0.0, 20.38], [2.26, 3.2, 20.38], [0.0, 3.2, 20.38], [-6.79, 8.01, 21.98], [2.26, 4.8, 21.98], [-0.01, 3.02, 23.34], [-6.83, 6.39, 23.63], [-4.58, 12.51, 23.44], [1.82, 4.78, 25.22], [-7.24, 7.66, 25.46], [-4.85, 12.26, 26.27], [1.2, 3.14, 26.85], [-1.4, 4.78, 24.92], [3.41, 5.44, 30.27], [-2.27, 4.7, 6.55], [0.0, 5.85, 7.81], [-2.26, 2.96, 7.68], [0.0, 9.27, 8.19], [2.27, 7.43, 8.58], [-2.28, 4.53, 9.55], [-4.54, 3.27, 10.98], [2.27, 6.44, 10.73], [0.0, 6.58, 10.86], [-2.26, 4.8, 12.38], [-2.26, 1.6, 12.38], [0.0, 6.41, 13.98], [-2.26, 3.2, 13.98], [0.0, 9.61, 13.98], [-2.26, 1.6, 15.58], [-2.26, 4.8, 15.58], [0.0, 9.61, 17.18], [2.26, 6.41, 17.18], [0.0, 6.41, 17.18], [-2.26, 4.8, 18.78], [-2.26, 1.6, 18.78], [0.0, 6.41, 20.38], [-2.26, 3.2, 20.38], [0.0, 9.61, 20.38], [-2.26, 1.6, 21.98], [-2.26, 4.8, 21.98], [-4.44, 3.39, 23.55], [2.19, 6.38, 23.57], [0.02, 6.99, 23.44], [-3.69, 3.9, 26.43], [-1.87, 1.53, 25.16], [0.05, 6.9, 26.29], [-1.51, 3.3, 26.8], [1.76, 8.15, 28.16], [-1.43, 5.51, 28.22], [-4.38, 12.53, 51.0], [-0.99, 2.92, 50.79], [2.42, 7.72, 47.99], [-7.78, 7.72, 48.1], [-4.38, 12.53, 45.16], [-0.98, 2.92, 45.16], [2.42, 7.73, 42.25], [-7.78, 7.73, 42.25], [-4.38, 12.53, 39.34], [-0.98, 2.92, 39.34], [2.42, 7.73, 36.43], [-7.78, 7.73, 36.43], [3.46, 6.59, 32.59], [-2.02, 4.02, 34.03], [0.81, 6.23, 29.71], [-0.91, 3.48, 31.71], [0.15, 9.33, 51.0], [-5.52, 6.13, 50.79], [-2.11, 10.92, 47.99], [-3.25, 4.52, 48.1], [0.15, 9.33, 45.16], [-5.51, 6.12, 45.16], [-2.11, 10.93, 42.25], [-3.25, 4.52, 42.25], [0.15, 9.33, 39.34], [-5.51, 6.12, 39.34], [-2.11, 10.93, 36.43], [-3.25, 4.52, 36.43], [-0.34, 9.01, 33.41], [-6.67, 5.79, 33.26], [-7.62, 6.12, 29.75], [-2.14, 9.29, 29.6], [-6.65, 9.33, 51.0], [1.28, 6.13, 50.79], [0.15, 4.52, 47.99], [-5.51, 10.93, 48.1], [-6.64, 9.33, 45.16], [1.28, 6.12, 45.16], [0.15, 4.52, 42.25], [-5.51, 10.93, 42.25], [-6.64, 9.33, 39.34], [1.28, 6.12, 39.34], [0.15, 4.52, 36.43], [-5.51, 10.93, 36.43], [1.87, 2.75, 33.38], [0.14, 5.71, 33.21], [-3.58, 4.18, 29.14], [-0.12, 2.97, 29.29], [-2.12, 6.12, 51.0], [-3.25, 9.33, 50.79], [-4.38, 7.72, 47.99], [-0.98, 7.72, 48.1], [-2.11, 6.12, 45.16], [-3.25, 9.33, 45.16], [-4.38, 7.73, 42.25], [-0.98, 7.73, 42.25], [-2.11, 6.12, 39.34], [-3.25, 9.33, 39.34], [-4.38, 7.73, 36.43], [-0.98, 7.73, 36.43], [-3.49, 6.48, 31.78], [-4.26, 10.33, 34.15], [-5.53, 9.27, 29.66], [-3.02, 9.8, 31.95]], "largest_force_eV_per_A": 0.038}, "notes_on_the_results": {"warnings": ["RbHgF₃'s bare levels, and so the dipole, are those of its partly filled plane, and may be far from a real surface's. So may the line-up, where the crystals hardly bond.", "In r²SCAN's narrower gaps the two crystals' bands overlap, so charge that passes between them may make the offsets too small.", "The joined cell has rearranged, moving an atom of F in RbHgF₃ by 2.8 Å and an atom of Au in RbAu by 4.2 Å, and another search could end elsewhere.", "The crystals have begun to react or mix, and the values include that. These atoms have lost at least half of their shortest bonds to their own crystal, and are bonded to the other: 4 F of RbHgF₃ (from Hg to Rb) and 2 Rb of RbAu (from Au to F)."]}, "run_times": ["structure search with the learned potential PET-MAD and D3 (169 atoms): 711 s on 16 vCPUs (AMD EPYC).", "r²SCAN+rVV10 potentials and edges of a bulk crystal in our DFT code, 2 runs (2 to 5 atoms): 3 to 4 s each on 16 vCPUs (AMD EPYC).", "HSE06 band edges of a bulk crystal in our DFT code, 2 runs (2 to 5 atoms): 4 to 5 s each on 16 vCPUs (AMD EPYC).", "r²SCAN+rVV10 relaxation of a slab in our DFT code, 3 runs (64 to 169 atoms): 49 to 706 s each on 16 vCPUs (Intel Xeon).", "r²SCAN+rVV10 single point of a slab in our DFT code, 3 runs (64 to 169 atoms): 65 to 490 s each on 16 vCPUs (Intel Xeon)."]}